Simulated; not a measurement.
{"property": "nucleation of a metal on a surface: a small cluster, flat against heaped", "metal": "Cu", "atoms": 6, "substrate": "bare monoclinic ZrO₂(-111)", "series": ["Cu clusters on bare monoclinic ZrO₂(-111), by the number of atoms", "Clusters of 6 atoms on bare monoclinic ZrO₂(-111), by the metal", "Clusters of 6 Cu atoms, by the substrate"], "slab": "The slab was cut from the bulk crystal, with 3 trilayers, of which the lowest is held. Its back is bare and relaxed. Its cell has 108 atoms.", "method": "Plane-wave PAW DFT, with a dipole correction, a 2×2 k-mesh and 0.03 eV of Gaussian smearing, from which the energies are extrapolated to none. r²SCAN+rVV10 (cutoff 570 eV) chose the structures. PBEsol (510 eV) and rev-vdW-DF2 (510 eV) relaxed those again wherever they give a value, with no wider search. All are on r²SCAN+rVV10's lattice. HSE06+D3(BJ) (510 eV) gives single points on r²SCAN+rVV10's structures. In the DFT code each final energy had a search for lower electronic states with collinear spins, which doesn't try every magnetic order. There is no spin–orbit, zero-point or thermal term, and no vibrations were calculated. The free atom is in each method's lowest state, which needn't be the real atom's.", "search": "The learned potentials PET-MAD-S v1.6.0 and PET-OMat-S v1.0.0 (with D3) and a third one relaxed 510 random, grown and altered starts, and any that split or came within 4.3 Å of its periodic image was dropped. r²SCAN+rVV10 at 450 eV on a 1×1 k-mesh shifted off Γ began to relax 25 of their low structures, and went on with 8, of which 3 had the full settings. A potential also chose some of the relaxations' steps, but every structure here ends on DFT's own forces (at most 0.06 eV/Å, or 0.08 in the other relaxed methods).", "definitions": "A cluster is heaped if an atom sits on top of others, or stands over 1.2 Å above one and clearly further from the slab, so an upright one counts. Any other is called flat, and can be tilted, puckered or even three-dimensional. Either may be a saddle. One under which a bond of the slab has parted counts apart, as reacted. Reactions, alloying and defects weren't searched for. But for their difference, the energies are of the lower of flat and heaped, and a positive binding is a gain.", "known_errors": "This method missed our own marks against measurements. In r²SCAN+rVV10, dimers' binding on metals had a median error of 47% (0.09 eV; always guessing the measured median gives 34%), too strong in 6 of 14, with the right sign in 10 of 11 changes over 0.1 eV. Lone atoms' binding, nearly all on metals, had a median error of 26% (0.53 eV; always guessing the measured median gives 15%), too strong in 21 of 26, with the right sign in 48 of 62 changes over 0.1 eV. Whether the flat cluster of six is the lower gave the observed wetting in 50 of 59 pairs, and wrongly said 'wets' in 9 and 'does not wet' in 0, while guessing that metals alone are wetted gets 50. No nitride, silica or passivated face was among these. A search of twice the effort from another seed, on 25 random pairs of this sort, ended over 0.1 eV lower for 8 of 129 structures and as much higher for 1 (by at most 1.2 eV, or 11% of that one's binding against free atoms). It found 6 forms that the first hadn't, and missed 3. With a denser mesh (and a metal one layer thicker) or a wider sheet, the binding per atom of 12 clusters of four against free atoms moved by at most 0.09 eV (2%). Heaped less flat moved by at most 0.11 eV (10% of its mean size), but for one case whose new search missed the lowest heap, by 2.0 eV.", "energies_eV": {"heaped less flat, for the whole cluster (positive if flat is lower)": {"r²SCAN+rVV10": 0.52, "PBEsol": 0.48, "rev-vdW-DF2": 0.39, "HSE06+D3(BJ)": 0.39}, "binding per atom, against lone adatoms": {"r²SCAN+rVV10": 1.28, "PBEsol": 1.42, "rev-vdW-DF2": 1.27, "HSE06+D3(BJ)": 1.19}, "binding of the last atom, against a lone adatom": {"r²SCAN+rVV10": 1.84, "PBEsol": 2.02, "rev-vdW-DF2": 1.87}, "energy per atom over the bulk metal": {"r²SCAN+rVV10": 1.22, "PBEsol": 1.21, "rev-vdW-DF2": 1.09}, "binding per atom, against free atoms": {"r²SCAN+rVV10": 2.91, "PBEsol": 2.86, "rev-vdW-DF2": 2.51, "HSE06+D3(BJ)": 2.46}, "binding against two clusters, of 4 and 2 atoms": {"r²SCAN+rVV10": 1.56, "PBEsol": 1.62, "rev-vdW-DF2": 1.33, "HSE06+D3(BJ)": 1.41}, "binding against two clusters, of 3 and 3 atoms": {"r²SCAN+rVV10": 2.55, "PBEsol": 2.61, "rev-vdW-DF2": 2.29}}, "agreement_on_the_sign": {"heaped less flat, for the whole cluster (positive if flat is lower)": "all 4 methods agree", "binding per atom, against lone adatoms": "all 4 methods agree"}, "structures_in_r²SCAN+rVV10": {"surface_cell_ang": [[11.97, 0.0], [-4.98, 11.11]], "flat": {"shape": "three-dimensional", "raised_atoms": 0, "distances_between_neighbours_ang": [2.24, 2.3, 2.3, 2.35, 2.39, 2.43, 2.44, 2.51, 2.58, 3.07], "each_atom's_nearest_in_the_slab_ang": ["Zr 3.13, O 3.42, O 3.56", "O 1.92", "O 1.95", "O 1.95", "O 2.11", "O 2.20"], "heights_over_the_clean_slab's_highest_atom_but_H_ang": [1.69, 0.98, 0.97, 1.01, 0.97, 1.25], "largest_move_of_a_slab_atom_but_H_ang": 0.44, "bader_charge_e": 0.32, "atoms'_Hirshfeld_moments_muB": [0.0, 0.0, 0.0, 0.0, 0.0, 0.0], "moment_of_the_cell_muB": 0.0, "highest_filled_and_lowest_empty_level_on_the_mesh_from_the_vacuum_eV": [-4.46, -3.1], "binding_within_the_cluster_lifted_off_and_frozen_eV": 11.95, "binding_of_that_frozen_cluster_to_the_slab_eV": 5.53, "distance_to_its_periodic_image_ang": 7.8, "atoms_from_its_middle_ang": ["Cu -0.07 -0.06 0.55", "Cu -0.06 -2.30 -0.16", "Cu -1.01 1.90 -0.17", "Cu 1.91 -0.87 -0.14", "Cu 1.54 1.55 -0.18", "Cu -2.31 -0.23 0.10"], "nearest_slab_atoms_ang": ["O -1.02 -3.66 -1.11", "O -0.51 3.53 -1.11", "O 2.80 -1.13 -1.86", "O 2.55 2.86 -1.49", "O -3.70 -0.93 -1.45", "Zr -2.56 0.68 -2.35", "O -0.59 1.24 -2.72", "Zr 0.59 -0.59 -2.46", "O -3.17 2.76 -1.72", "O -1.37 -1.17 -2.41", "Zr 0.72 2.83 -2.65", "Zr 3.75 0.87 -1.97", "O 1.06 -2.61 -3.08", "O 1.89 0.98 -3.24", "Zr -2.61 -2.81 -2.08", "Zr 0.07 -4.56 -2.63", "Zr 3.15 -3.13 -2.30"]}, "heaped": {"shape": "three-dimensional", "raised_atoms": 1, "distances_between_neighbours_ang": [2.33, 2.33, 2.34, 2.34, 2.35, 2.36, 2.37, 2.4, 2.49], "each_atom's_nearest_in_the_slab_ang": ["Zr 3.53", "O 2.18", "O 1.95", "O 1.94", "O 1.99", "O 2.61, Zr 2.91"], "heights_over_the_clean_slab's_highest_atom_but_H_ang": [2.32, 1.08, 0.75, 1.37, 1.15, 1.4], "largest_move_of_a_slab_atom_but_H_ang": 0.52, "bader_charge_e": 0.3, "atoms'_Hirshfeld_moments_muB": [0.0, 0.0, 0.0, 0.0, 0.0, 0.0], "moment_of_the_cell_muB": 0.0, "highest_filled_and_lowest_empty_level_on_the_mesh_from_the_vacuum_eV": [-4.66, -3.05], "binding_within_the_cluster_lifted_off_and_frozen_eV": 11.88, "binding_of_that_frozen_cluster_to_the_slab_eV": 5.08, "distance_to_its_periodic_image_ang": 8.0, "atoms_from_its_middle_ang": ["Cu 1.32 -1.04 0.98", "Cu -0.05 2.60 -0.26", "Cu -2.33 -0.82 -0.60", "Cu 1.86 1.03 0.03", "Cu -0.40 -2.08 -0.20", "Cu -0.39 0.31 0.06"], "nearest_slab_atoms_ang": ["O 3.20 1.32 -1.34", "O -3.24 -2.40 -1.29", "O -0.27 -3.40 -1.67", "O 0.44 4.17 -1.70", "O -3.43 0.14 -2.31", "O 0.67 0.26 -2.33", "Zr 1.62 2.27 -2.33", "Zr 1.04 -1.75 -2.47", "Zr -1.41 0.72 -2.64", "O -1.08 -1.34 -3.27", "Zr -4.78 -1.51 -2.29", "O -0.24 2.36 -3.48", "Zr -1.42 4.18 -2.80", "Zr -2.08 -3.24 -2.81"]}}, "states_in_HSE06+D3(BJ)": {"flat": {"moment_of_the_cell_muB": 0.0, "highest_filled_and_lowest_empty_level_on_the_mesh_from_the_vacuum_eV": [-4.6, -2.71]}, "heaped": {"moment_of_the_cell_muB": 0.0, "highest_filled_and_lowest_empty_level_on_the_mesh_from_the_vacuum_eV": [-4.84, -2.65]}, "clean slab": {"band_edges_from_the_vacuum_on_a_2x2_mesh_through_Gamma_eV": [-7.54, -2.34]}, "D3's_part_of_heaped_less_flat_which_can_jump_with_coordination_eV": 0.16}, "lone_adatom": {"binding_against_the_free_atom_eV": {"r²SCAN+rVV10": 1.63, "PBEsol": 1.44, "rev-vdW-DF2": 1.24, "HSE06+D3(BJ)": 1.27}, "in_r²SCAN+rVV10": {"each_atom's_nearest_in_the_slab_ang": ["O 1.88"], "heights_over_the_clean_slab's_highest_atom_but_H_ang": [0.86], "largest_move_of_a_slab_atom_but_H_ang": 0.34, "bader_charge_e": 0.1, "atoms'_Hirshfeld_moments_muB": [0.6], "moment_of_the_cell_muB": 1.0, "highest_filled_and_lowest_empty_level_on_the_mesh_from_the_vacuum_eV": [-4.63, -3.19]}}, "free_atom's_unpaired_electrons": {"r²SCAN+rVV10": 1.0, "PBEsol": 1.0, "rev-vdW-DF2": 1.0, "HSE06+D3(BJ)": 1.0}, "bulk_metal_cohesive_energy_eV": {"r²SCAN+rVV10": 4.14, "PBEsol": 4.08, "rev-vdW-DF2": 3.6}, "clean_slab_in_r²SCAN+rVV10": {"band_edges_from_the_vacuum_on_a_2x2_mesh_through_Gamma_eV": [-6.85, -2.73]}, "other_runs": "Those of the lone adatom, the clean slab and the other references are in this pair's record of two atoms, and each smaller cluster's in its own.", "run_times": ["relaxations with a learned potential, and not DFT, 5 runs (114 atoms): 2 to 32 s each on one shared H100.", "search for a cluster's structures on the learned potential PET-MAD-S v1.6.0 (114 atoms): 779 s on 8 vCPUs (AMD EPYC).", "search for a cluster's structures on the learned potential PET-OMat-S v1.0.0 (114 atoms): 391 s on 8 vCPUs (AMD EPYC).", "r²SCAN+rVV10 points of a first look at a cluster, in the DFT code, 7 runs (114 atoms): 179 to 493 s each on 8 vCPUs (AMD EPYC, AMD EPYC 9755, Intel Xeon).", "r²SCAN+rVV10 points of a first look at a cluster (first steps chosen on PET-MAD-S v1.6.0, corrected to them), in the DFT code, 11 runs (114 atoms): 200 to 581 s each on 8 vCPUs (AMD EPYC, AMD EPYC 9755, Intel Xeon).", "r²SCAN+rVV10 points of a first look at a cluster (first steps chosen on PET-OMat-S v1.0.0, corrected to them), in the DFT code, 7 runs (114 atoms): 170 to 752 s each on 8 vCPUs (AMD EPYC, AMD EPYC 9755, Intel Xeon).", "r²SCAN+rVV10 points that relax a cluster (first steps chosen on PET-MAD-S v1.6.0, corrected to them), in the DFT code, 2 runs (114 atoms): 51 to 275 s each on 8 vCPUs (AMD EPYC 9755).", "r²SCAN+rVV10 points that relax a cluster (first steps chosen on PET-OMat-S v1.0.0, corrected to them), in the DFT code (114 atoms): 146 s on 8 vCPUs (AMD EPYC 9755).", "r²SCAN+rVV10 points that relax a cluster, in the DFT code, 5 runs (114 atoms): 107 to 351 s each on 8 vCPUs (AMD EPYC, AMD EPYC 9755, Intel Xeon).", "r²SCAN+rVV10 points that relax a cluster, with the search for lower states (first steps chosen on PET-OMat-S v1.0.0, corrected to them), in the DFT code (114 atoms): 819 s on 16 vCPUs (Intel Xeon).", "r²SCAN+rVV10 points that relax a cluster, with the search for lower states (first steps chosen on PET-MAD-S v1.6.0, corrected to them), in the DFT code (114 atoms): 1,117 s on 16 vCPUs (Intel Xeon).", "r²SCAN+rVV10 points that relax a cluster, with the search for lower states, in the DFT code (114 atoms): 692 s on 16 vCPUs (Intel Xeon).", "PBEsol points that relax a cluster, with the search for lower states (first steps chosen on PET-MAD-S v1.6.0, corrected to them), in the DFT code (114 atoms): 330 s on 16 vCPUs (Intel Xeon).", "rev-vdW-DF2 points that relax a cluster, with the search for lower states (first steps chosen on PET-MAD-S v1.6.0, corrected to them), in the DFT code (114 atoms): 385 s on 16 vCPUs (AMD EPYC).", "HSE06+D3(BJ) single point of a cluster on its slab, with the search for lower states, in the DFT code, 2 runs (114 atoms): 82 to 90 s each on one H100.", "r²SCAN+rVV10 single points of a cluster lifted off its slab, with the search for lower states, in the DFT code, 2 runs (6 atoms): 94 to 187 s each on 8 vCPUs (AMD EPYC 9755).", "PBEsol points that relax a cluster, with the search for lower states, in the DFT code (114 atoms): 257 s on 16 vCPUs (AMD EPYC 9755).", "rev-vdW-DF2 points that relax a cluster, with the search for lower states, in the DFT code (114 atoms): 621 s on 16 vCPUs (Intel Xeon)."]}